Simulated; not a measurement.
{"material": "I4/mmm ZrH₂(101) on Pnnm RuP₂(010)", "family": "metals on semiconductors and insulators", "design": {"substrate": "RuP2", "film": "ZrH2", "fit": 1}, "method": "One abrupt interface between two stoichiometric slabs in vacuum, at 0 K, with the film strained to the substrate. Indices are on the axes of each space group's standard setting. Each crystal was relaxed beforehand in r²SCAN+rVV10 in VASP. The learned potential PET-MAD ranked its faces and endings, and with D3 chose the arrangement, and but for magnetic metals and some other magnets set the film's thinning and inner displacements and each slab's far face, which DFT holds as they are. r²SCAN+rVV10 in our DFT code (PAW, 480 eV, dipole correction) relaxed up to 6 Å on each side of the interface, and the same atoms of each slab alone, for up to three pairs of endings. The values are those of the pair with the highest work of separation less the cost of its two cuts, which is the potential's less what the bare slabs gain in DFT. Band edges are those of the unstrained bulk crystals in HSE06, plus any spin–orbit shift from r²SCAN in VASP, lined up by the atoms' potentials in each slab's middle, and followed to the interface along any field there.", "check_against_measurements": {"summary": "The barriers were compared with published measurements on 249 pairs, whatever face was measured and with a pair's two barriers related by its measured gap, and were 0.45 eV off for electrons and 0.53 for holes (root mean square), with the largest misses on wide gaps. Their differences between two substrates under one metal beat predicting none, though for electrons only narrowly without the gaps of over 5 eV, but those between two metals on one substrate didn't: they were 0.44 eV off against 0.38, though 70% of those measured at 0.2 eV or more had the right sign. The works were compared with those of 62 pairs, mostly from liquid drops on ceramics or glass and then raised by 28% (the median by which the solid metals' calculated surface energies exceed their liquids' measured surface tensions), and were 0.76 J/m² too high on average, most of all on nitrides, SiC and diamond, and their differences were worse than predicting none (1.04 against 0.54 J/m²). The dipole is unchecked. Where two metals' barriers were calculated to differ by 0.65 eV or more, the measured difference was typically a third of that, so a ranking of metals is the calculation's, and may not hold in real contacts. The 25 electron barriers that were calculated at 0.6 eV or less, with 1.5 eV or more for holes, were 0.5 eV too low on average. About a fifth of the library was added after this comparison: most of its magnets, ordered alloys and semimetals, every crystal of over 24 atoms, and those with Pr, Nd or a noble gas. Eleven electron barriers with those metals, seven of them Cr's, were then 0.77 eV off, or 0.43 without Cr on BN, which was 2.2 eV too low. Three more were stopped unfinished.", "properties": {"electron barrier": {"bar": "missed, with an error in a change of substrate of 0.63 eV, against a bar of 0.40 and 1.31 for predicting no change", "least_change_taken_as_resolved": "0.65 eV"}, "hole barrier": {"bar": "missed, with an error in a change of substrate of 0.80 eV, against a bar of 0.40 and 1.71 for predicting no change", "least_change_taken_as_resolved": "0.8 eV"}}, "failed": {"a barrier's change between two metals on one substrate": "an error of 0.44 eV, against a bar of 0.40 and 0.38 for predicting no change", "work of separation": "an error in a change of 1.04 J/m², against a bar of 0.45 and 0.54 for predicting no change"}}, "known_limit": "Against measurements of liquid metals on crystals with a gap, this method's works of separation did worse than predicting no change. They are those of ideal, clean faces, and can be many times the measured ones, above all on diamond, SiC and nitrides.", "warnings": ["Nothing tests how far the two crystals would react in time, or whether this interface could be grown. Other faces, endings or oxygen contents can give very different values."], "caution": "Some of these results are doubtful; see the notes after them.", "substrate": {"formula": "RuP2", "space_group": "Pnnm", "lattice_lengths_A": [5.105, 5.891, 2.889], "face": "(010)", "cells_in_the_ending": 1, "outer_planes_before_relaxing": "P, Ru at 0.7 Å, P at 1.5 Å, P at 2.9 Å", "on_the_relaxed_bare_face": "each element's outermost atom lies at a depth of 0.0 Å for P and 0.9 Å for Ru", "hse06_gap_eV": 1.05, "r2scan_rvv10_gap_without_spin_orbit_coupling_eV": 0.61, "spin_orbit_coupling_included": true, "bare_ionisation_energy_eV": 6.23, "bare_electron_affinity_eV": 5.18}, "film": {"formula": "ZrH2", "space_group": "I4/mmm", "lattice_lengths_A": [3.508, 3.508, 4.443], "face": "(101)", "cells_in_the_ending": 1, "outer_planes_before_relaxing": "H, Zr at 0.7 Å, H at 1.4 Å, H at 2.8 Å", "on_the_relaxed_bare_face": "each element's outermost atom lies at a depth of 0.0 Å for H and 0.9 Å for Zr", "note": "The lattice lengths are the unstrained crystal's, and the bare levels the strained film's.", "bare_work_function_eV": 3.83}, "fit": "3 cells of ZrH₂(101) on 2 of RuP₂(010), with [10-1] along [001], in 29.5 Å² and 84 atoms; the film is strained by +2.1% and −3.0% in the plane and +0.7% along its normal", "values": {"electron_barrier_eV": -0.06, "hole_barrier_eV": 1.1, "work_of_separation_J_per_m2": 2.2, "shortest_distance_across_A": 1.94, "interface_dipole_eV": -1.29}, "standard_errors": {"electron_barrier_eV": 0.2, "hole_barrier_eV": 0.2, "interface_dipole_eV": 0.2}, "definitions": {"electron_barrier_eV": "The substrate's conduction edge less the Fermi level.", "hole_barrier_eV": "The Fermi level less the substrate's valence edge.", "work_of_separation_J_per_m2": "The energy to part the interface into two relaxed slabs, with the film still strained.", "shortest_distance_across_A": "The shortest distance between an atom of the substrate and one of the film.", "interface_dipole_eV": "How far joining raises the film's levels against the substrate's, from where a common vacuum level puts them.", "standard_errors": "Rough allowances for tied endings, a field in a slab, charge in r²SCAN's bands or a semimetal's gap on the k-mesh. They aren't statistical, and leave out the method's own error."}, "search": ["the learned potential PET-MAD, with D3's dispersion, relaxed 32 placings, and has a work of separation of 2.57 J/m² for this one", "RuP₂ ends, before relaxing and in one cell of its face, in P, Ru at 0.7 Å, P at 1.5 Å, P at 2.9 Å", "ZrH₂ ends, before relaxing and in one cell of its face, in H, Zr at 0.7 Å, H at 1.4 Å, H at 2.8 Å"], "other_endings": [], "bonding": "shortest distance across 1.94 Å (H–Ru, the film's atom first); contacts within 1.17 times their covalent radii and 0.7 Å of both atoms' shortest: H–Ru 3.4 per nm² at 1.94 Å, Zr–P 13.6 per nm² at 2.50–3.19 Å, Zr–Ru 3.4 per nm² at 3.05 Å", "structure": {"cell_A": [[-5.778, 0.0, 0.0], [-2.889, -5.105, 0.0], [0.0, 0.0, 48.0]], "symbols": "P Ru P P Ru P P Ru P P Ru P P Ru P P Ru P P Ru P P Ru P P Ru P P Ru P P Ru P P Ru P P Ru P P Ru P P Ru P P Ru P H Zr H H Zr H H Zr H H Zr H H Zr H H Zr H H Zr H H Zr H H Zr H H Zr H H Zr H H Zr H", "substrate_atoms": 48, "positions_from_the_learned_potential_A": [[-5.78, -0.81, 7.29], [-4.34, -2.52, 8.08], [-5.78, -4.25, 8.74], [-4.33, -1.72, 10.18], [-5.78, -5.1, 10.95], [-4.33, -3.39, 11.66], [-5.78, -0.83, 13.13], [-4.33, -2.55, 13.87], [-5.78, -4.28, 14.62], [-4.33, -1.72, 16.08], [-2.89, 0.0, 16.82], [-4.33, -3.38, 17.56], [-5.78, -0.83, 19.02], [-4.33, -2.55, 19.77], [-5.78, -4.28, 20.51], [-4.33, -1.72, 21.97], [-2.89, 0.0, 22.71], [-4.33, -3.38, 23.46], [-5.77, -0.84, 24.9], [-4.33, -2.56, 25.67], [-5.79, -4.26, 26.41], [-4.32, -1.65, 27.84], [-5.78, -5.02, 28.61], [-4.26, -3.33, 29.28], [-2.89, -0.81, 7.29], [-1.45, -2.52, 8.08], [-2.89, -4.25, 8.74], [-1.44, -1.72, 10.18], [-8.67, -5.1, 10.95], [-7.22, -3.39, 11.66], [-2.89, -0.83, 13.13], [-7.22, -2.55, 13.87], [-2.89, -4.28, 14.62], [-1.44, -1.72, 16.08], [0.0, 0.0, 16.82], [-7.22, -3.38, 17.56], [-2.89, -0.83, 19.02], [-7.22, -2.55, 19.77], [-2.89, -4.28, 20.51], [-1.44, -1.72, 21.97], [0.0, 0.0, 22.71], [-7.22, -3.38, 23.46], [-2.9, -0.82, 24.93], [-1.45, -2.54, 25.65], [-2.89, -4.29, 26.37], [-1.46, -1.62, 27.78], [-8.64, -5.08, 28.51], [-7.34, -3.27, 29.13], [-4.04, -3.48, 40.71], [-5.98, -3.48, 39.85], [-2.17, -3.48, 39.18], [-6.21, -3.48, 37.82], [-2.41, -3.48, 37.04], [-4.37, -3.48, 36.35], [-2.53, -3.49, 34.97], [-4.49, -3.49, 34.28], [-6.45, -3.48, 33.58], [-4.55, -3.49, 32.22], [-3.64, -1.8, 31.37], [-2.65, -3.51, 31.5], [-4.04, -0.07, 40.71], [-0.2, -0.07, 39.85], [-2.17, -0.07, 39.18], [-0.43, -0.08, 37.82], [-2.41, -0.08, 37.04], [-4.37, -0.08, 36.35], [-2.54, -0.08, 34.97], [-4.49, -0.1, 34.27], [-0.64, -0.08, 33.52], [-4.56, -0.12, 32.16], [-6.45, -3.51, 31.47], [-2.73, -0.16, 30.58], [-1.15, -1.77, 40.71], [-3.09, -1.78, 39.85], [-5.06, -1.78, 39.18], [-3.32, -1.78, 37.82], [-5.3, -1.78, 37.04], [-1.48, -1.78, 36.35], [-5.43, -1.79, 34.97], [-1.61, -1.78, 34.27], [-3.55, -1.8, 33.5], [-1.66, -1.78, 32.17], [-0.77, -0.09, 31.4], [-5.59, -1.75, 30.89]], "relaxed_positions_A": [[-5.78, -0.81, 7.29], [-4.34, -2.52, 8.08], [-5.78, -4.25, 8.74], [-4.33, -1.72, 10.18], [-5.78, -5.1, 10.95], [-4.33, -3.39, 11.66], [-5.78, -0.83, 13.13], [-4.33, -2.55, 13.87], [-5.78, -4.28, 14.62], [-4.33, -1.72, 16.08], [-2.89, 0.0, 16.82], [-4.33, -3.38, 17.56], [-5.78, -0.83, 19.02], [-4.33, -2.55, 19.77], [-5.78, -4.28, 20.51], [-4.33, -1.72, 21.97], [-2.89, 0.0, 22.71], [-4.33, -3.38, 23.46], [-5.76, -0.84, 24.89], [-4.31, -2.56, 25.67], [-5.77, -4.25, 26.43], [-4.3, -1.68, 27.85], [-5.76, -5.02, 28.65], [-4.21, -3.35, 29.3], [-2.89, -0.81, 7.29], [-1.45, -2.52, 8.08], [-2.89, -4.25, 8.74], [-1.44, -1.72, 10.18], [-8.67, -5.1, 10.95], [-7.22, -3.39, 11.66], [-2.89, -0.83, 13.13], [-7.22, -2.55, 13.87], [-2.89, -4.28, 14.62], [-1.44, -1.72, 16.08], [0.0, 0.0, 16.82], [-7.22, -3.38, 17.56], [-2.89, -0.83, 19.02], [-7.22, -2.55, 19.77], [-2.89, -4.28, 20.51], [-1.44, -1.72, 21.97], [0.0, 0.0, 22.71], [-7.22, -3.38, 23.46], [-2.89, -0.82, 24.93], [-1.44, -2.52, 25.64], [-2.86, -4.29, 26.38], [-1.42, -1.6, 27.78], [-8.59, -5.09, 28.55], [-7.32, -3.27, 29.13], [-4.04, -3.48, 40.78], [-5.98, -3.48, 39.92], [-2.17, -3.48, 39.24], [-6.21, -3.49, 37.88], [-2.41, -3.49, 37.1], [-4.37, -3.49, 36.41], [-2.56, -3.52, 35.01], [-4.53, -3.51, 34.3], [-6.5, -3.52, 33.62], [-4.61, -3.55, 32.26], [-3.71, -1.86, 31.39], [-2.71, -3.58, 31.4], [-4.04, -0.08, 40.78], [-0.21, -0.08, 39.92], [-2.17, -0.08, 39.24], [-0.43, -0.08, 37.88], [-2.41, -0.08, 37.1], [-4.37, -0.08, 36.41], [-2.57, -0.11, 35.02], [-4.53, -0.13, 34.29], [-0.69, -0.11, 33.57], [-4.62, -0.18, 32.19], [-6.53, -3.58, 31.48], [-2.74, -0.26, 30.55], [-1.15, -1.78, 40.78], [-3.1, -1.78, 39.92], [-5.06, -1.78, 39.24], [-3.32, -1.79, 37.88], [-5.3, -1.79, 37.1], [-1.48, -1.79, 36.41], [-5.46, -1.82, 35.02], [-1.66, -1.82, 34.29], [-3.59, -1.84, 33.56], [-1.73, -1.87, 32.19], [-0.82, -0.17, 31.45], [-5.66, -1.84, 30.87]], "largest_force_eV_per_A": 0.048}, "notes_on_the_results": {"warnings": ["The Fermi level has reached r²SCAN's own conduction band, whose carriers hold it back, so the barriers are less sure. The edges are read just behind the relaxed atoms.", "A negative barrier's size isn't reliable, since the edges were corrected after the charge had settled, and the k-mesh misses the band's extremum. It means that there is little or no barrier, and that the other is about the gap."]}, "run_times": ["structure search with the learned potential PET-MAD and D3 (84 atoms): 100 s on 16 vCPUs (AMD EPYC).", "r²SCAN+rVV10 potentials and edges of a bulk crystal in our DFT code (6 atoms): 6 s on 16 vCPUs (AMD EPYC).", "HSE06 band edges of a bulk crystal in our DFT code (6 atoms): 5 s on 16 vCPUs (AMD EPYC).", "r²SCAN+rVV10 relaxation of a slab in our DFT code, 3 runs (36 to 84 atoms): 73 to 158 s each on 16 vCPUs (AMD EPYC, Intel Xeon).", "r²SCAN+rVV10 single point of a slab in our DFT code, 3 runs (36 to 84 atoms): 24 to 158 s each on 16 vCPUs (AMD EPYC, Intel Xeon)."]}